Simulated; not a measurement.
{"material": "Pm-3m BaZrO₃(110) on P6₃/mmc SrIn₂P₂(10-10)", "family": "junctions of semiconductors and insulators", "design": {"substrate": "SrIn2P2", "film": "BaZrO3", "fit": 1}, "method": "One abrupt interface between two stoichiometric slabs in vacuum, at 0 K, with the film strained to the substrate. Indices are on the axes of each space group's standard setting. Each crystal was relaxed beforehand in r²SCAN+rVV10 in VASP. The learned potential PET-MAD ranked its faces and endings, and with D3 chose the arrangement, and but for magnetic metals and some other magnets set the film's thinning and inner displacements and each slab's far face, which DFT holds as they are. r²SCAN+rVV10 in our DFT code (PAW, 480 eV, dipole correction) relaxed up to 6 Å on each side of the interface, and the same atoms of each slab alone, for up to three pairs of endings. The values are those of the pair with the highest work of separation less the cost of its two cuts, which is the potential's less what the bare slabs gain in DFT. Band edges are those of the unstrained bulk crystals in HSE06, plus any spin–orbit shift from r²SCAN in VASP, lined up by the atoms' potentials in each slab's middle, and followed to the interface along any field there.", "check_against_measurements": {"summary": "The valence offsets were compared with published measurements on 103 pairs, whatever face was measured, and the conduction offsets on 40, many of them derived from measured gaps. They were 0.91 and 0.93 eV off (root mean square). Half of the valence offsets were within 0.38 eV, but 19 missed by over 1 eV, and the worst by 3.9 eV. Sorted afterwards, those with a face that is said to be made neutral by a partly filled plane, or with a warning of a field, did no better than predicting no change, and those with a gap of over 6 eV were about 1.2 eV off. The work and the dipole are unchecked. About a fifth of the library was added after this comparison: most of its magnets, ordered alloys and semimetals, every crystal of over 24 atoms, and those with Pr, Nd or a noble gas.", "properties": {"valence offset": {"bar": "missed, with a mean error in a change of 0.92 eV, against a bar of 0.35 and 1.76 for predicting no change", "least_change_taken_as_resolved": "0.95 eV"}, "conduction offset": {"bar": "missed, with a mean error in a change of 0.70 eV, against a bar of 0.35 and 1.42 for predicting no change", "least_change_taken_as_resolved": "0.95 eV"}}}, "warnings": ["Nothing tests how far the two crystals would react in time, or whether this interface could be grown. Other faces, endings or oxygen contents can give very different values."], "caution": "Some of these results are doubtful; see the notes after them.", "substrate": {"formula": "SrIn2P2", "space_group": "P6_3/mmc", "lattice_lengths_A": [4.108, 4.108, 17.88], "face": "(10-10)", "cells_in_the_ending": 1, "outer_planes_before_relaxing": "In₂, P₂ at 1.2 Å, Sr₂ at 2.4 Å", "on_the_relaxed_bare_face": "each element's outermost atom lies at a depth of 0.0 Å for In, 0.5 Å for P and 1.8 Å for Sr", "hse06_gap_eV": 1.0, "r2scan_rvv10_gap_without_spin_orbit_coupling_eV": 0.78, "spin_orbit_coupling_included": true, "bare_ionisation_energy_eV": 3.15, "bare_electron_affinity_eV": 2.15}, "film": {"formula": "BaZrO3", "space_group": "Pm-3m", "lattice_lengths_A": [4.195, 4.195, 4.195], "face": "(110)", "cells_in_the_ending": 1, "outer_planes_before_relaxing": "O, BaZrO at 1.5 Å, O₂ at 3.0 Å (the cut goes through a plane of O₂, and leaves it partly filled, with O)", "on_the_relaxed_bare_face": "each element's outermost atom lies at a depth of 0.0 Å for O, 1.0 Å for Ba and 1.1 Å for Zr", "note": "The lattice lengths are the unstrained crystal's, and the bare levels the strained film's.", "hse06_gap_eV": 4.68, "r2scan_rvv10_gap_without_spin_orbit_coupling_eV": 3.74, "spin_orbit_coupling_included": true, "bare_ionisation_energy_eV": 7.08, "bare_electron_affinity_eV": 2.41}, "fit": "3 cells of BaZrO₃(110) on 1 of SrIn₂P₂(10-10), with [001] along [1-210], in 73.4 Å² and 175 atoms; the film is strained by +0.5% and −2.1% in the plane and +0.5% along its normal", "values": {"valence_offset_eV": -3.82, "conduction_offset_eV": -0.14, "work_of_separation_J_per_m2": 0.8, "shortest_distance_across_A": 2.17, "interface_dipole_eV": 0.12, "alignment": "between types I and II, as the two conduction edges are nearly level"}, "standard_errors": {}, "definitions": {"valence_offset_eV": "The film's valence edge less the substrate's.", "conduction_offset_eV": "The film's conduction edge less the substrate's.", "work_of_separation_J_per_m2": "The energy to part the interface into two relaxed slabs, with the film still strained.", "shortest_distance_across_A": "The shortest distance between an atom of the substrate and one of the film.", "interface_dipole_eV": "How far joining raises the film's levels against the substrate's, from where a common vacuum level puts them."}, "search": ["the learned potential PET-MAD, with D3's dispersion, relaxed 32 placings, and has a work of separation of 0.83 J/m² for this one", "SrIn₂P₂ ends, before relaxing and in one cell of its face, in In₂, P₂ at 1.2 Å, Sr₂ at 2.4 Å", "BaZrO₃ ends, before relaxing and in one cell of its face, in O, BaZrO at 1.5 Å, O₂ at 3.0 Å (the cut goes through a plane of O₂, and leaves it partly filled, with O)"], "other_endings": [], "bonding": "shortest distance across 2.17 Å (O–In, the film's atom first); contacts within 1.17 times their covalent radii and 0.7 Å of both atoms' shortest: O–In 1.4 per nm² at 2.17 Å, O–Sr 2.7 per nm² at 2.39–2.49 Å, Zr–P 1.4 per nm² at 2.82 Å, Ba–P 2.7 per nm² at 3.26–3.39 Å", "structure": {"cell_A": [[4.108, 0.0, 0.0], [0.0, 17.88, 0.0], [0.0, 0.0, 60.48]], "symbols": "In In P P Sr Sr In In P P In In P P Sr Sr In In P P In In P P Sr Sr In In P P In In P P Sr Sr In In P P In In P P Sr Sr In In P P In In P P Sr Sr In In P P In In P P Sr Sr P P In In O Ba Zr O O O Ba Zr O O O Ba Zr O O O Ba Zr O O O Ba Zr O O O Ba Zr O O O Ba Zr O O O Ba Zr O O O Ba Zr O O O Ba Zr O O O Ba Zr O O O Ba Zr O O O Ba Zr O O O Ba Zr O O O Ba Zr O O O Ba Zr O O O Ba Zr O O O Ba Zr O O O Ba Zr O O O Ba Zr O O O Ba Zr O O", "substrate_atoms": 70, "positions_from_the_learned_potential_A": [[0.0, 14.8, 7.11], [4.11, 12.04, 7.13], [2.05, 10.72, 7.78], [2.06, 16.11, 7.76], [4.11, 0.21, 9.01], [4.11, 8.73, 9.01], [2.05, 14.82, 10.19], [2.05, 12.02, 10.2], [2.05, 7.0, 10.14], [2.05, 1.94, 10.14], [4.11, 3.09, 11.26], [4.11, 5.86, 11.26], [4.1, 10.88, 11.33], [4.11, 15.95, 11.33], [2.05, 0.07, 12.52], [2.05, 8.86, 12.52], [4.11, 14.8, 13.71], [4.11, 12.02, 13.71], [4.11, 6.99, 13.71], [4.11, 1.95, 13.71], [2.05, 3.08, 14.9], [2.05, 5.86, 14.9], [2.05, 10.89, 14.9], [2.05, 15.93, 14.9], [0.0, 0.0, 16.08], [0.0, 8.94, 16.08], [2.05, 14.8, 17.27], [2.05, 12.02, 17.27], [2.05, 6.99, 17.27], [2.05, 1.95, 17.27], [0.0, 3.08, 18.46], [0.0, 5.86, 18.46], [0.0, 10.89, 18.46], [0.0, 15.93, 18.46], [2.05, 0.0, 19.64], [2.05, 8.94, 19.64], [4.11, 14.8, 20.83], [4.11, 12.02, 20.83], [4.11, 6.99, 20.83], [4.11, 1.95, 20.83], [2.05, 3.08, 22.01], [2.05, 5.86, 22.01], [2.05, 10.89, 22.01], [2.05, 15.93, 22.01], [0.0, 0.0, 23.2], [0.0, 8.94, 23.2], [2.05, 14.8, 24.38], [2.05, 12.02, 24.38], [2.05, 6.99, 24.38], [2.05, 1.95, 24.38], [0.0, 3.08, 25.57], [0.0, 5.86, 25.57], [0.0, 10.89, 25.57], [0.0, 15.93, 25.57], [2.07, 17.73, 26.79], [2.03, 9.08, 26.9], [0.07, 14.91, 28.11], [0.02, 12.18, 27.91], [4.04, 7.08, 28.06], [0.02, 1.78, 27.84], [2.07, 2.82, 28.91], [1.97, 5.56, 28.44], [2.08, 11.12, 29.07], [2.13, 16.0, 29.24], [0.13, 17.53, 30.8], [0.05, 10.2, 30.93], [1.39, 7.7, 31.94], [2.19, 2.15, 31.44], [0.21, 3.81, 31.44], [3.48, 6.49, 30.97], [0.74, 10.56, 53.37], [2.8, 15.3, 52.36], [0.74, 12.16, 52.31], [2.8, 12.61, 52.5], [0.74, 13.99, 50.92], [0.75, 11.08, 50.66], [2.8, 12.4, 49.3], [0.74, 15.34, 49.34], [2.8, 15.41, 49.35], [0.74, 10.92, 47.84], [0.74, 13.9, 47.84], [2.8, 15.39, 46.35], [0.74, 12.41, 46.35], [2.8, 12.41, 46.35], [0.74, 13.9, 44.86], [0.74, 10.92, 44.86], [2.8, 12.41, 43.37], [0.74, 15.39, 43.37], [2.8, 15.39, 43.37], [0.74, 10.92, 41.88], [0.74, 13.9, 41.88], [2.8, 15.39, 40.39], [0.74, 12.41, 40.39], [2.8, 12.41, 40.39], [0.74, 13.9, 38.9], [0.74, 10.92, 38.9], [2.79, 12.39, 37.47], [0.73, 15.37, 37.42], [2.79, 15.4, 37.37], [0.75, 11.06, 36.01], [0.71, 14.06, 35.76], [2.77, 15.44, 34.44], [0.72, 12.28, 34.47], [2.77, 12.72, 34.29], [0.64, 10.84, 33.16], [0.74, 4.6, 53.37], [2.8, 9.34, 52.36], [0.74, 6.2, 52.31], [2.8, 6.65, 52.5], [0.74, 8.03, 50.92], [0.75, 5.12, 50.66], [2.8, 6.44, 49.3], [0.74, 9.38, 49.34], [2.8, 9.45, 49.35], [0.74, 4.96, 47.84], [0.74, 7.94, 47.84], [2.8, 9.43, 46.35], [0.74, 6.45, 46.35], [2.8, 6.45, 46.35], [0.74, 7.94, 44.86], [0.74, 4.96, 44.86], [2.8, 6.45, 43.37], [0.74, 9.43, 43.37], [2.8, 9.43, 43.37], [0.74, 4.96, 41.88], [0.74, 7.94, 41.88], [2.8, 9.43, 40.39], [0.74, 6.45, 40.39], [2.8, 6.45, 40.39], [0.74, 7.94, 38.9], [0.74, 4.96, 38.9], [2.82, 6.41, 37.41], [0.75, 9.37, 37.42], [2.8, 9.48, 37.36], [0.81, 5.08, 36.07], [0.76, 8.07, 35.79], [2.78, 9.33, 34.42], [0.79, 6.29, 34.41], [2.86, 6.51, 34.6], [0.66, 4.57, 33.4], [0.74, 16.52, 53.37], [2.8, 3.38, 52.36], [0.74, 0.24, 52.31], [2.8, 0.69, 52.5], [0.74, 2.07, 50.92], [0.75, 17.04, 50.66], [2.8, 0.48, 49.3], [0.74, 3.42, 49.34], [2.8, 3.49, 49.35], [0.74, 16.88, 47.84], [0.74, 1.98, 47.84], [2.8, 3.47, 46.35], [0.74, 0.49, 46.35], [2.8, 0.49, 46.35], [0.74, 1.98, 44.86], [0.74, 16.88, 44.86], [2.8, 0.49, 43.37], [0.74, 3.47, 43.37], [2.8, 3.47, 43.37], [0.74, 16.88, 41.88], [0.74, 1.98, 41.88], [2.8, 3.47, 40.39], [0.74, 0.49, 40.39], [2.8, 0.49, 40.39], [0.74, 1.98, 38.9], [0.74, 16.88, 38.9], [2.8, 0.52, 37.45], [0.74, 3.47, 37.44], [2.8, 3.45, 37.42], [0.74, 16.96, 35.97], [0.72, 2.06, 35.85], [2.74, 3.42, 34.59], [0.75, 0.36, 34.47], [2.79, 0.62, 34.5], [0.64, 16.8, 33.1]], "relaxed_positions_A": [[0.0, 14.8, 7.11], [4.11, 12.04, 7.13], [2.05, 10.72, 7.78], [2.06, 16.11, 7.76], [4.11, 0.21, 9.01], [4.11, 8.73, 9.01], [2.05, 14.82, 10.19], [2.05, 12.02, 10.2], [2.05, 7.0, 10.14], [2.05, 1.94, 10.14], [4.11, 3.09, 11.26], [4.11, 5.86, 11.26], [4.1, 10.88, 11.33], [4.11, 15.95, 11.33], [2.05, 0.07, 12.52], [2.05, 8.86, 12.52], [4.11, 14.8, 13.71], [4.11, 12.02, 13.71], [4.11, 6.99, 13.71], [4.11, 1.95, 13.71], [2.05, 3.08, 14.9], [2.05, 5.86, 14.9], [2.05, 10.89, 14.9], [2.05, 15.93, 14.9], [0.0, 0.0, 16.08], [0.0, 8.94, 16.08], [2.05, 14.8, 17.27], [2.05, 12.02, 17.27], [2.05, 6.99, 17.27], [2.05, 1.95, 17.27], [0.0, 3.08, 18.46], [0.0, 5.86, 18.46], [0.0, 10.89, 18.46], [0.0, 15.93, 18.46], [2.05, 0.0, 19.64], [2.05, 8.94, 19.64], [4.11, 14.8, 20.83], [4.11, 12.02, 20.83], [4.11, 6.99, 20.83], [4.11, 1.95, 20.83], [2.05, 3.08, 22.01], [2.05, 5.86, 22.01], [2.05, 10.89, 22.01], [2.05, 15.93, 22.01], [0.0, 0.0, 23.2], [0.0, 8.94, 23.2], [2.05, 14.8, 24.38], [2.05, 12.02, 24.38], [2.05, 6.99, 24.38], [2.05, 1.95, 24.38], [0.0, 3.08, 25.57], [0.0, 5.86, 25.57], [0.0, 10.89, 25.57], [0.0, 15.93, 25.57], [2.07, 17.71, 26.8], [2.03, 9.08, 26.91], [0.08, 14.93, 28.09], [0.04, 12.16, 27.88], [4.01, 7.06, 28.06], [0.02, 1.76, 27.85], [2.08, 2.79, 28.94], [1.92, 5.52, 28.45], [2.1, 11.15, 29.07], [2.14, 15.96, 29.28], [0.14, 17.57, 30.76], [0.09, 10.25, 30.92], [1.3, 7.72, 31.97], [2.18, 2.15, 31.49], [0.2, 3.84, 31.4], [3.39, 6.52, 30.95], [0.73, 10.6, 53.36], [2.78, 15.34, 52.35], [0.73, 12.2, 52.3], [2.79, 12.65, 52.49], [0.73, 14.03, 50.91], [0.73, 11.11, 50.66], [2.79, 12.44, 49.29], [0.73, 15.38, 49.33], [2.78, 15.45, 49.34], [0.73, 10.95, 47.83], [0.73, 13.93, 47.83], [2.78, 15.42, 46.34], [0.73, 12.44, 46.34], [2.78, 12.44, 46.34], [0.73, 13.93, 44.85], [0.73, 10.95, 44.85], [2.78, 12.44, 43.36], [0.73, 15.42, 43.36], [2.78, 15.42, 43.36], [0.73, 10.95, 41.87], [0.73, 13.93, 41.87], [2.78, 15.42, 40.38], [0.73, 12.44, 40.38], [2.78, 12.44, 40.38], [0.73, 13.93, 38.89], [0.73, 10.95, 38.89], [2.78, 12.44, 37.44], [0.72, 15.41, 37.39], [2.78, 15.43, 37.4], [0.73, 11.11, 36.02], [0.69, 14.1, 35.75], [2.75, 15.47, 34.34], [0.71, 12.31, 34.46], [2.75, 12.74, 34.29], [0.62, 10.85, 33.17], [0.73, 4.64, 53.36], [2.78, 9.38, 52.35], [0.73, 6.24, 52.3], [2.79, 6.69, 52.49], [0.73, 8.07, 50.91], [0.73, 5.15, 50.66], [2.79, 6.48, 49.29], [0.73, 9.42, 49.33], [2.78, 9.49, 49.34], [0.73, 4.99, 47.83], [0.73, 7.97, 47.83], [2.78, 9.46, 46.34], [0.73, 6.48, 46.34], [2.78, 6.48, 46.34], [0.73, 7.97, 44.85], [0.73, 4.99, 44.85], [2.78, 6.48, 43.36], [0.73, 9.46, 43.36], [2.78, 9.46, 43.36], [0.73, 4.99, 41.87], [0.73, 7.97, 41.87], [2.78, 9.46, 40.38], [0.73, 6.48, 40.38], [2.78, 6.48, 40.38], [0.73, 7.97, 38.89], [0.73, 4.99, 38.89], [2.81, 6.45, 37.37], [0.73, 9.42, 37.39], [2.79, 9.52, 37.38], [0.8, 5.11, 36.07], [0.74, 8.11, 35.79], [2.76, 9.36, 34.38], [0.77, 6.33, 34.38], [2.84, 6.53, 34.61], [0.63, 4.61, 33.38], [0.73, 16.56, 53.36], [2.78, 3.42, 52.35], [0.73, 0.28, 52.3], [2.79, 0.73, 52.49], [0.73, 2.11, 50.91], [0.73, 17.07, 50.66], [2.79, 0.52, 49.29], [0.73, 3.46, 49.33], [2.78, 3.53, 49.34], [0.73, 16.91, 47.83], [0.73, 2.01, 47.83], [2.78, 3.5, 46.34], [0.73, 0.52, 46.34], [2.78, 0.52, 46.34], [0.73, 2.01, 44.85], [0.73, 16.91, 44.85], [2.78, 0.52, 43.36], [0.73, 3.5, 43.36], [2.78, 3.5, 43.36], [0.73, 16.91, 41.87], [0.73, 2.01, 41.87], [2.78, 3.5, 40.38], [0.73, 0.52, 40.38], [2.78, 0.52, 40.38], [0.73, 2.01, 38.89], [0.73, 16.91, 38.89], [2.79, 0.55, 37.42], [0.73, 3.5, 37.41], [2.79, 3.48, 37.44], [0.74, 17.0, 35.97], [0.71, 2.11, 35.84], [2.73, 3.47, 34.56], [0.73, 0.4, 34.45], [2.78, 0.64, 34.54], [0.62, 16.84, 33.1]], "largest_force_eV_per_A": 0.025}, "notes_on_the_results": {"warnings": ["Alone, the slab of SrIn₂P₂ has states deep in its gap, as a face that isn't fully reconstructed does. Its bare levels, the dipole and the work may therefore be far from a real surface's, and so may the line-up where the crystals hardly bond.", "BaZrO₃'s bare levels, and so the dipole, are those of its partly filled plane, and may be far from a real surface's. So may the line-up, where the crystals hardly bond.", "The joined cell has next to no gap in r²SCAN, so the offsets depend on how the states there are filled.", "The joined cell has rearranged, moving an atom of In in SrIn₂P₂ by 2.0 Å, and another search could end elsewhere."]}, "run_times": ["structure search with the learned potential PET-MAD and D3 (175 atoms): 534 s on 16 vCPUs (AMD EPYC).", "r²SCAN+rVV10 potentials and edges of a bulk crystal in our DFT code, 2 runs (5 to 10 atoms): 5 to 7 s each on 16 vCPUs (AMD EPYC, Intel Xeon).", "HSE06 band edges of a bulk crystal in our DFT code, 2 runs (5 to 10 atoms): 5 to 7 s each on 16 vCPUs (AMD EPYC).", "r²SCAN+rVV10 relaxation of a slab in our DFT code, 3 runs (70 to 175 atoms): 106 to 759 s each on 16 vCPUs (AMD EPYC, Intel Xeon).", "r²SCAN+rVV10 single point of a slab in our DFT code, 3 runs (70 to 175 atoms): 52 to 369 s each on 16 vCPUs (AMD EPYC)."]}